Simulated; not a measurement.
{"formula": "FrCuF4", "space_group": "P4/mbm", "property": "relaxed structure and formation energy", "method": {"name": "r²SCAN", "program": "dft", "known_error": "On oxides and halides in our tests, it missed measured formation enthalpies by 0.07 eV per atom and volumes by 1% on average."}, "notes": ["The values with spin–orbit coupling rest on a further run, with no atom moved. All the others leave it out.", "The hull is built from a list of measured and predicted phases of these elements, in the same method. Most of those were relaxed by a learned potential and then loosely by DFT, which in a few left the potential's cell as it was.", "A label such as F1 counts that element's sites, in the structure's order.", "The formation energy is relative to bcc Fr (a calculated form, as the solid has never been made), fcc Cu and F₂ molecules.", "Nearly all the compounds of Fr from which the hull is built are copies of like elements' compounds, so a missing competing phase is likelier than usual.", "Francium has no stable isotope, so this crystal is radioactive.", "In our tests on oxides and fluorides of Cu or Ag that is beyond divalent, the gap in r²SCAN was typically 45 to 65% narrower than HSE06's, which may itself be too wide."], "values": {"formation_energy_eV_per_atom": -2.159, "energy_above_hull_meV_per_atom": 0, "band_gap_eV": 1.53, "gap_is_direct": false, "least_direct_gap_eV": 1.66, "density_g_per_cm3": 5.78, "volume_Å3_per_atom": 17.36, "magnetic_order": "none", "formation_energy_with_spin_orbit_eV_per_atom": -2.16, "band_gap_with_spin_orbit_eV": 1.52, "least_direct_gap_with_spin_orbit_eV": 1.64, "dimensions_of_bonding": 3, "is_polar": false, "nearest_neighbours_Å": {"Cu–F": 1.76, "Fr–F": 3.2}, "neighbours": {"Fr": "16 F (8 at 3.20 and 8 at 3.69 Å)", "Cu": "6 F (2 at 1.76, 2 at 1.77 and 2 at 2.37 Å) [CuF₄ square]", "F1": "1 Cu at 1.76 Å and 4 Fr at 3.20 Å", "F2": "2 Cu at 1.77 and 2.37 Å (180° apart) and 4 Fr at 3.69 Å"}, "lowest_mixture_of_other_formulas": [{"formula": "FrCu2F6", "space_group": "I4_1/amd", "share_of_atoms": 0.5, "formation_energy_eV_per_atom": -2.125, "structure_is_by_analogy": true}, {"formula": "Fr2CuF6", "space_group": "I4/mmm", "share_of_atoms": 0.5, "formation_energy_eV_per_atom": -2.181, "structure_is_by_analogy": true}], "energy_above_that_mixture_meV_per_atom": -6}, "structure": {"cell": {"a": 5.857, "c": 6.073}, "sites": [["Fr", "2a", 0, 0, 0], ["Cu", "2c", 0, 0.5, 0.5], ["F", "4f", 0, 0.5, 0.2103], ["F", "4h", 0.2141, 0.7141, 0.5]], "relaxed_in": "r²SCAN", "before_relaxation": {"source": "a guess, made by putting other elements into another crystal's structure, with its cell estimated from like compounds, by learned potentials and a fit to DFT's volumes", "space_group": "P2_1/c", "cell": {"a": 6.054, "b": 5.601, "c": 7.088, "beta": 107.63}, "sites": [["Fr", "2a", 0, 0, 0], ["Cu", "2d", 0.5, 0, 0.5], ["F", "4e", 0.1943, 0.0138, 0.4453], ["F", "4e", 0.4682, 0.7399, 0.8288]]}}, "notes_on_the_results": {"notes": ["DFT reaches this structure both by itself and after a learned potential has taken the relaxation's first steps. No distortion of lower symmetry was looked for, except any that an order of spins or orbitals brings, so the crystal may be unstable against one.", "The crystal's relaxation began in space group P2_1/c with 12 atoms in the primitive cell, and ended within 0.03 Å of the higher symmetry of space group P4/mbm.", "Through its 6 F, Cu shares corners with 4 Cu (Cu–F–Cu 180°). That count leaves out Fr.", "Another structure of this formula, one built by analogy with a form of CsAuF₄, in space group Immm, lies 38 meV per atom above the crystal.", "No moments survive from a start with parallel spins.", "The band gap is indirect, from a point near k = (0.3, 0, 0.5) to a point near k = (0.27, 0.2, 0). The least direct gap lies at a point near k = (0.26, 0.18, 0). Here k is in the reciprocal axes of the conventional cell."]}, "run_times": {"relaxation_and_ground_state": ["The learned potential PET-MAD, first guess at the structure, which DFT may not use (12 atoms): 20 s on 4 vCPUs (Intel Xeon).", "r²SCAN single point, 3 runs (12 atoms): from 16 s (36 k-points) to 68 s (48 k-points, spin-polarised) on 4 vCPUs (Intel Xeon), summing to 2.5 min.", "r²SCAN relaxation, 4 runs (12 atoms): from 29 s (36 k-points, 2 steps) to 2.5 min (24 k-points, 12 steps) on 4 vCPUs (Intel Xeon), summing to 7.2 min.", "r²SCAN relaxation (12 atoms, 200 k-points, 2 steps): 20 s on 16 vCPUs (Intel Xeon).", "r²SCAN single point with band energies (12 atoms, 48 k-points, bands at 116 k-points): 15 s on 16 vCPUs (Intel Xeon).", "r²SCAN single point with band energies, 2 runs (12 atoms, 48 k-points): 36 s (bands at 45 k-points) and 46 s (bands at 76 k-points) on 4 vCPUs (Intel Xeon).", "r²SCAN+SOC single point with band energies (12 atoms, 36 k-points, bands at 17 k-points): 41 s on 16 vCPUs (Intel Xeon).", "Together these used 66 vCPU-minutes."]}}